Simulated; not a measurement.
{"reaction": "Al(CH3)3 + Si(O)(OSiH3)2 → Al(OSi(CH3)(OSiH3)2)(CH3)2", "site": "Si(O)(OSiH3)2 stands for a silanone, which is an Si=O. The surface is silica.", "what": "Addition across Si=O. It breaks Al–C, and makes Al–O and Si–C.", "about": "In area-selective deposition, unwanted growth often starts at a few sites or flaws of the surface that should stay bare. This is one first reaction at such a site, of a precursor, a fragment of one, an inhibitor, a co-reactant or a by-product. The second reactant is a small molecule that stands for one site of a surface, and its other groups only cap the bonds that would go on into the solid. It's free in the gas, so it lacks the solid's stiffness, crowding and neighbouring sites, and a cap that bends round and binds can set a value or a trend. Each molecule is taken as a monomer, though some dimerise, as many of Al's do. The entropies and rates are those of two free molecules, so they don't give a chance of sticking to a surface. The reaction was listed by rule, so the same pair may react faster in another way, and its molecules may never have been made. A complex may be held by a cap, and needn't be the lowest. Formulas show which atoms were joined at the start, and no multiple bonds.", "method": {"program": "PySCF 2.15.1, in Gaussian basis sets with density fitting. Elements beyond Kr have scalar-relativistic core potentials, and lighter ones no relativity.", "search": "The learned potential OrbMol-v2 searched each molecule's shapes, conformers and spins. It sought the path from random guesses with the bonds half made, and by drawing the free molecules together, and followed each saddle down on both sides. Isomers of one complex are taken to interconvert freely.", "structures": "The lowest few forms of each molecule and the lowest path's saddles were relaxed in ωB97X-D3(BJ), in def2-TZVP with def2-SVP on C and H. So were that path's intermediates, and the reactants' complex and the deepest one where the potential binds them by over 34 kJ/mol, in one whole spin. That functional also gave the harmonic vibrations (by finite differences), the dipoles, the Mayer bond orders and the Hirshfeld charges, whose free atoms are spherical, spin-restricted Hartree–Fock ones.", "energies": "Single points on those structures in def2-TZVPD, with no counterpoise correction. ωB97M-V is the main method, and each molecule has the spin that is lowest in it. Open shells are unrestricted, and so is a singlet saddle, pair's complex or molecule with a partly filled d shell, where ωB97X-D3(BJ) finds that lower. Those states were tested for stability only in that functional, from which the others start. The d⁰ molecules of Cr, Ru and Os were tested too, unless a doubt says otherwise, but are taken as open shells only where all four functionals prefer that by 8 kJ/mol or more, since exact exchange favours it. Other singlet molecules are restricted and untested. r²SCAN has no exact exchange, and usually puts barriers too low. Spin–orbit coupling is left out, but for the levels of free O, OH and halogen atoms, which are from separate first-order PBE0 runs in our DFT code.", "thermal_terms": "Ideal gases at 1 bar, of rigid rotors with unscaled harmonic vibrations, each in one conformer. The entropy of modes under about 100 cm⁻¹ is damped by Grimme's formula. All the methods share these terms.", "rates": "Transition-state theory from the free reactants over each saddle, with Eckart's tunnelling. That is in series with their meeting, as hard spheres 5 Å across, and with the products' parting, by detailed balance with such a meeting (or for a single product, with its falling apart at kT/h). They're forward rates, in the limit of high pressure, with any complex in a steady state. An error of 10 kJ/mol changes one eightfold at 300 °C. The shared entropies' error can be tenfold too, and isn't in the spread."}, "known_errors": ["Against measurements on small molecules, ωB97M-V missed three of our five marks. Its reaction enthalpies are off by 7 kJ/mol on average (8%) in 27 cases with no transition metal, which passed, and by 20 (24%) in 14 with one, which missed. Its 16 rates of abstraction are off threefold on average, which passed. Its 12 other rates are off twentyfold, and their changes between like cases by 106%, which missed. The worst are its only two of transition metals: Ti(NMe2)4 with NH3 is ten million times too slow, for no known reason, and Fe(CO)4 with H2, which changes spin, 20,000 times too fast. Its 20 activation energies are off by 7 kJ/mol (42%), which missed. In that order CCSD(T), which lacks that Ti case, is off by 6%, 16%, elevenfold, eightfold and 21%. Four more cases have no calculated rate. Nearly all the rates are of silanes and germanes, and none is of Mo, W, Ru, Rh or Ir, nor of an exchange between centres, a silylation, an addition to an oxo or a transfer of O.", "In 47 random cases with a rate, most of them small, a separate search from other random starts gave one over ten times higher in 1 (2%), by 300,000 times, and over ten times lower in 2.", "DFT refines only the potential's lowest saddle for a stage, unless that fails. ", "No site's model was checked against a measurement on a surface. So a small difference between two sites may be chance."], "molecules": {"Al(CH3)3": {"spin": "singlet", "reacting_bonds": ["Al–C 1.96 Å, order 1.05"], "dipole_D": 0.01, "symmetry_number": 6}, "Si(O)(OSiH3)2": {"spin": "singlet", "dipole_D": 2.97, "symmetry_number": 2}, "Al(OSi(CH3)(OSiH3)2)(CH3)2": {"spin": "singlet", "reacting_bonds": ["Al–O 1.73 Å, order 1.01", "Si–C 1.84 Å, order 1.22"], "charges_e": ["Al +0.55", "Si +0.55"], "dipole_D": 1.23, "symmetry_number": 1}}, "the_parted_bond_in_the_product": "Al–C 4.33 Å, order 0.00", "reaction_enthalpy_at_298_K_kJ_mol": {"ωB97M-V": -370.2, "PW6B95-D3(BJ)": -371.2, "PBE0-D3(BJ)": -373.8, "r²SCAN-D4": -371.4, "range": "3.6 kJ/mol, 1% of their mean size", "signs": "agree"}, "of_which_zero_point_kJ_mol": 13.6, "reaction_entropy_at_298_K_J_mol_K": -192.4, "ωB97M-V_reaction_free_energy_at_1_bar_kJ_mol": {"100 °C": -298.7, "200 °C": -280.1, "300 °C": -261.8, "400 °C": -243.8}, "paths": [{"whole_spin": "singlet", "tries": 88, "path": "The lowest found. A lower one may exist.", "stages": [{"no_barrier": "On the potential the free reactants can fall together into the product with no barrier. ωB97X-D3(BJ) single points at 24 places on that approach, from +3 to -398 kJ/mol over those molecules in their lowest spins, show none over 4 kJ/mol, though one between two of them wouldn't show, and that functional and basis tend to bind more than ωB97M-V does."}], "lowest_complexes_found": [{"what": "the reactants' complex", "enthalpy_over_the_free_reactants_at_298_K_kJ_mol": {"ωB97M-V": -27.9, "PW6B95-D3(BJ)": -30.3, "PBE0-D3(BJ)": -31.1, "r²SCAN-D4": -30.3, "range": "3.2 kJ/mol, 11% of their mean size", "signs": "agree"}, "entropy_at_298_K_J_mol_K": -173.9, "parting": ["Al–C 1.97 Å, order 1.01"], "forming": ["Al–O 4.65 Å, order 0.00", "Si–C 2.86 Å, order 0.12"], "other_bonds_between_the_two": ["Al–H 2.09 Å, order 0.15"], "charge_on_the_first_reactants_atoms_e": -0.02}]}], "rates": {"no_saddle": "The methods enter only by the reaction's free energy, so their agreement says nothing of the rate's error.", "°C": [100, 200, 300, 400], "log10_rate_constant_cm3_per_molecule_and_s": {"hard spheres": [-9.5, -9.4, -9.4, -9.4]}, "ωB97M-V_log10_chance_per_collision": [0.0, 0.0, 0.0, 0.0], "ωB97M-V_limited_at_300_°C_by": "the reactants' meeting, so this is only a ceiling, and the need to line up can make the real rate far lower"}, "doubts": ["Some of these results are doubtful; see the notes after them."], "notes_on_the_results": {"doubts": ["In the product the new group has bent back and binds the metal again (Al–H 2.09 Å, order 0.17), which lowers its enthalpy and entropy. A surface may not allow that, unless it's by a neighbouring group of the site itself."]}, "run_times": ["search over shapes, conformers and spins, with the learned potential OrbMol-v2, 2 runs (12 to 13 atoms): 26 to 47 s each on 4 vCPUs (AMD EPYC).", "ωB97X-D3(BJ) relaxations and vibrations, and single points in four functionals, in PySCF (13 atoms): 320 s on 4 vCPUs (AMD EPYC).", "ωB97X-D3(BJ) relaxations and vibrations, and single points in four functionals, in PySCF (12 atoms): 532 s on 8 vCPUs (AMD EPYC).", "search over shapes, conformers and spins, with the learned potential OrbMol-v2 (25 atoms): 89 s on 16 vCPUs (Intel Xeon).", "ωB97X-D3(BJ) relaxations and vibrations, and single points in four functionals, in PySCF (25 atoms): 3,125 s on 16 vCPUs (Intel Xeon).", "search for a reaction's path, with the learned potential OrbMol-v2 (25 atoms): 680 s on 16 vCPUs (AMD EPYC).", "ωB97X-D3(BJ) single points along a path, in PySCF (25 atoms): 710 s on 16 vCPUs (AMD EPYC).", "ωB97X-D3(BJ) relaxation of a complex, its vibrations, and single points in four functionals, in PySCF (25 atoms): 2,154 s on 16 vCPUs (AMD EPYC)."]}